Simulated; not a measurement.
{"material": "I4/mmm Pt₂Si(100) on C2/c Lu₂SiO₅(11-1)", "family": "metals on semiconductors and insulators", "design": {"substrate": "Lu2SiO5", "film": "Pt2Si", "fit": 1}, "method": "One abrupt interface between two stoichiometric slabs in vacuum, at 0 K, with the film strained to the substrate. Indices are on the axes of each space group's standard setting. Each crystal was relaxed beforehand in r²SCAN+rVV10 in VASP. The learned potential PET-MAD ranked its faces and endings, and with D3 chose the arrangement, and but for magnetic metals and some other magnets set the film's thinning and inner displacements and each slab's far face, which DFT holds as they are. r²SCAN+rVV10 in our DFT code (PAW, 480 eV, dipole correction) relaxed up to 6 Å on each side of the interface, and the same atoms of each slab alone, for up to three pairs of endings. The values are those of the pair with the highest work of separation less the cost of its two cuts, which is the potential's less what the bare slabs gain in DFT. Band edges are those of the unstrained bulk crystals in HSE06, plus any spin–orbit shift from r²SCAN in VASP, lined up by the atoms' potentials in each slab's middle, and followed to the interface along any field there.", "check_against_measurements": {"summary": "The barriers were compared with published measurements on 249 pairs, whatever face was measured and with a pair's two barriers related by its measured gap, and were 0.45 eV off for electrons and 0.53 for holes (root mean square), with the largest misses on wide gaps. Their differences between two substrates under one metal beat predicting none, though for electrons only narrowly without the gaps of over 5 eV, but those between two metals on one substrate didn't: they were 0.44 eV off against 0.38, though 70% of those measured at 0.2 eV or more had the right sign. The works were compared with those of 62 pairs, mostly from liquid drops on ceramics or glass and then raised by 28% (the median by which the solid metals' calculated surface energies exceed their liquids' measured surface tensions), and were 0.76 J/m² too high on average, most of all on nitrides, SiC and diamond, and their differences were worse than predicting none (1.04 against 0.54 J/m²). The dipole is unchecked. Where two metals' barriers were calculated to differ by 0.65 eV or more, the measured difference was typically a third of that, so a ranking of metals is the calculation's, and may not hold in real contacts. The 25 electron barriers that were calculated at 0.6 eV or less, with 1.5 eV or more for holes, were 0.5 eV too low on average. About a fifth of the library was added after this comparison: most of its magnets, ordered alloys and semimetals, every crystal of over 24 atoms, and those with Pr, Nd or a noble gas. Eleven electron barriers with those metals, seven of them Cr's, were then 0.77 eV off, or 0.43 without Cr on BN, which was 2.2 eV too low. Three more were stopped unfinished.", "properties": {"electron barrier": {"bar": "missed, with an error in a change of substrate of 0.63 eV, against a bar of 0.40 and 1.31 for predicting no change", "least_change_taken_as_resolved": "0.65 eV"}, "hole barrier": {"bar": "missed, with an error in a change of substrate of 0.80 eV, against a bar of 0.40 and 1.71 for predicting no change", "least_change_taken_as_resolved": "0.8 eV"}}, "failed": {"a barrier's change between two metals on one substrate": "an error of 0.44 eV, against a bar of 0.40 and 0.38 for predicting no change", "work of separation": "an error in a change of 1.04 J/m², against a bar of 0.45 and 0.54 for predicting no change"}}, "known_limit": "Against measurements of liquid metals on crystals with a gap, this method's works of separation did worse than predicting no change. They are those of ideal, clean faces, and can be many times the measured ones, above all on diamond, SiC and nitrides. Where our DFT code holds a lanthanide's 4f shell in the core, it uses pslibrary's PAW files with an added f projector. That projector was set by agreement with VASP, so a repeat in VASP isn't wholly independent.", "warnings": ["The 4f electrons of Lu are held in the core, as for a trivalent atom, by pslibrary's PAW files with an added f projector that was set by agreement with VASP.", "Only those faces of Lu₂SiO₅ that have small cells were tried, so it may have one of lower energy.", "Nothing tests how far the two crystals would react in time, or whether this interface could be grown. Other faces, endings or oxygen contents can give very different values."], "caution": "Some of these results are doubtful; see the notes after them.", "substrate": {"formula": "Lu2SiO5", "space_group": "C2/c", "lattice_lengths_A": [14.141, 6.564, 10.09], "face": "(11-1)", "cells_in_the_ending": 1, "outer_planes_before_relaxing": "LuO₂, LuSiO₃ at 0.9 Å, Lu₂O at 1.6 Å, O₂ at 2.0 Å (the cut goes through a plane of LuO₃, and leaves it partly filled, with LuO₂)", "on_the_relaxed_bare_face": "each element's outermost atom lies at a depth of 0.0 Å for O, 0.3 Å for Lu and 0.9 Å for Si", "hse06_gap_eV": 6.52, "r2scan_rvv10_gap_without_spin_orbit_coupling_eV": 5.37, "spin_orbit_coupling_included": true, "bare_ionisation_energy_eV": 7.22, "bare_electron_affinity_eV": 0.71}, "film": {"formula": "Pt2Si", "space_group": "I4/mmm", "lattice_lengths_A": [3.938, 3.938, 5.954], "face": "(100)", "cells_in_the_ending": 1, "outer_planes_before_relaxing": "Pt₂Si, Pt₂Si at 2.0 Å", "on_the_relaxed_bare_face": "each element's outermost atom lies at a depth of 0.0 Å for Si and 0.1 Å for Pt", "note": "The lattice lengths are the unstrained crystal's, and the bare levels the strained film's.", "bare_work_function_eV": 5.21}, "fit": "6 cells of Pt₂Si(100) on 2 of Lu₂SiO₅(11-1), with [010] along [1-10], in 145.2 Å² and 364 atoms; the film is strained by +4.4% and −1.2% in the plane and −1.5% along its normal", "values": {"electron_barrier_eV": 3.12, "hole_barrier_eV": 3.39, "work_of_separation_J_per_m2": 1.14, "shortest_distance_across_A": 1.69, "interface_dipole_eV": 1.38}, "standard_errors": {}, "definitions": {"electron_barrier_eV": "The substrate's conduction edge less the Fermi level.", "hole_barrier_eV": "The Fermi level less the substrate's valence edge.", "work_of_separation_J_per_m2": "The energy to part the interface into two relaxed slabs, with the film still strained.", "shortest_distance_across_A": "The shortest distance between an atom of the substrate and one of the film.", "interface_dipole_eV": "How far joining raises the film's levels against the substrate's, from where a common vacuum level puts them."}, "search": ["the learned potential PET-MAD, with D3's dispersion, relaxed 32 placings, and has a work of separation of 1.23 J/m² for this one", "Lu₂SiO₅ ends, before relaxing and in one cell of its face, in LuO₂, LuSiO₃ at 0.9 Å, Lu₂O at 1.6 Å, O₂ at 2.0 Å (the cut goes through a plane of LuO₃, and leaves it partly filled, with LuO₂)", "Pt₂Si ends, before relaxing and in one cell of its face, in Pt₂Si, Pt₂Si at 2.0 Å"], "other_endings": [], "bonding": "shortest distance across 1.69 Å (Si–O, the film's atom first); contacts within 1.17 times their covalent radii and 0.7 Å of both atoms' shortest: Si–O 1.4 per nm² at 1.69–1.75 Å, Pt–O 1.4 per nm² at 2.18–2.24 Å, Pt–Lu 4.8 per nm² at 2.80–3.77 Å, Si–Lu 1.4 per nm² at 3.02–3.40 Å", "structure": {"cell_A": [[7.795, 0.0, 0.0], [-0.336, 18.626, 0.0], [0.0, 0.0, 46.08]], "symbols": "O O Lu O O Lu O Si O Lu Lu O O O Si O O Si O O O Lu Lu O Si O Lu O O Lu O O O O Lu O O Lu O Si O Lu Lu O O O Si O O Si O O O Lu Lu O Si O Lu O O Lu O O O O Lu O O Lu O Si O Lu Lu O O O Si O O Si O O O Lu Lu O Si O Lu O O Lu O O O O Lu O O Lu O Si O Lu Lu O O O Si O O Si O O O Lu Lu O Si O Lu O O Lu O O O O Lu O O Lu O Si O Lu Lu O O O Si O O Si O O O Lu Lu O Si O Lu O O Lu O O O O Lu O O Lu O Si O Lu Lu O O O Si O O Si O O O Lu Lu O Si O Lu O O Lu O O O O Lu O O Lu O Si O Lu Lu O O O Si O O Si O O O Lu Lu O Si O Lu O O Lu O O O O Lu O O Lu O Si O Lu Lu O O O Si O O Si O O O Lu Lu O Si O Lu O O Lu O O Pt Pt Si Pt Pt Si Pt Pt Si Pt Pt Si Pt Pt Si Pt Pt Si Pt Pt Si Pt Pt Si Pt Pt Si Pt Pt Si Pt Pt Si Pt Pt Si Pt Pt Si Pt Pt Si Pt Pt Si Pt Pt Si Pt Pt Si Pt Pt Si Pt Pt Si Pt Pt Si Pt Pt Si Pt Pt Si Pt Pt Si Pt Pt Si Pt Pt Si Pt Pt Si Pt Pt Si Pt Pt Si Pt Pt Si Pt Pt Si Pt Pt Si Pt Pt Si Pt Pt Si Pt Pt Si Pt Pt Si Pt Pt Si", "substrate_atoms": 256, "positions_from_the_learned_potential_A": [[3.35, 8.35, 6.51], [0.93, 3.57, 6.67], [3.95, 6.33, 6.88], [0.49, 0.86, 7.22], [2.92, 1.81, 7.37], [1.32, 8.33, 7.36], [5.24, 4.66, 7.29], [1.37, 2.22, 7.43], [2.16, 6.2, 7.81], [4.29, 0.45, 8.05], [0.43, 4.94, 8.18], [7.36, 7.1, 8.11], [4.71, 7.14, 8.66], [5.32, 2.29, 8.7], [5.16, 3.9, 8.7], [1.05, 2.71, 9.03], [2.41, 8.71, 9.14], [6.2, 7.62, 9.14], [6.01, 9.22, 9.23], [6.54, 4.28, 9.55], [3.87, 4.37, 9.6], [3.08, 6.43, 10.05], [7.05, 1.83, 10.01], [1.3, 5.29, 10.24], [2.05, 9.25, 10.64], [6.37, 7.04, 10.65], [2.28, 3.3, 10.74], [0.66, 0.2, 10.86], [3.12, 1.27, 10.85], [7.3, 5.18, 11.4], [2.68, 8.06, 11.54], [0.36, 3.14, 11.69], [6.13, 1.33, 11.93], [3.63, 5.74, 12.11], [6.78, 8.57, 12.21], [3.4, 3.17, 12.72], [5.83, 4.28, 12.76], [4.2, 1.12, 12.79], [0.07, 6.77, 12.85], [4.25, 4.53, 13.0], [4.99, 8.49, 13.35], [7.17, 2.66, 13.53], [3.22, 7.34, 13.59], [2.57, 0.09, 13.86], [7.66, 0.18, 14.07], [0.27, 4.58, 14.31], [0.13, 6.19, 14.37], [3.91, 5.03, 14.53], [5.32, 1.78, 14.56], [1.31, 0.62, 14.72], [1.16, 2.23, 14.78], [1.57, 6.63, 15.02], [6.66, 6.72, 15.23], [5.84, 8.78, 15.49], [2.06, 4.15, 15.56], [4.08, 7.63, 15.73], [4.98, 2.28, 16.09], [1.36, 0.04, 16.24], [5.03, 5.69, 16.3], [3.4, 2.53, 16.32], [5.83, 3.64, 16.36], [2.29, 7.55, 16.88], [5.6, 1.07, 16.98], [3.1, 5.48, 17.16], [1.1, 3.69, 17.4], [6.39, 8.1, 17.58], [1.91, 1.62, 17.67], [6.16, 5.54, 18.19], [0.8, 6.64, 18.23], [6.96, 3.49, 18.25], [2.84, 9.14, 18.32], [7.01, 6.89, 18.47], [0.12, 1.54, 18.82], [2.14, 5.02, 18.99], [6.16, 0.39, 19.06], [5.33, 2.46, 19.32], [2.63, 2.54, 19.53], [3.04, 6.94, 19.77], [2.89, 8.56, 19.83], [6.68, 7.4, 19.99], [0.29, 4.14, 20.03], [4.07, 2.98, 20.19], [3.93, 4.6, 20.24], [4.33, 9.0, 20.49], [1.63, 9.08, 20.69], [0.97, 1.83, 20.96], [4.82, 6.52, 21.03], [7.01, 0.68, 21.2], [-0.05, 4.64, 21.55], [4.13, 2.4, 21.7], [0.0, 8.05, 21.77], [6.17, 4.9, 21.79], [0.8, 6.0, 21.83], [5.22, 0.6, 22.35], [0.57, 3.44, 22.44], [5.86, 7.85, 22.65], [3.81, 6.06, 22.86], [1.53, 1.11, 23.0], [4.67, 4.0, 23.1], [1.07, 7.89, 23.72], [3.54, 8.98, 23.69], [1.88, 5.85, 23.79], [5.72, 2.23, 23.84], [1.98, 9.22, 23.98], [2.92, 3.9, 24.33], [4.91, 7.34, 24.51], [1.15, 2.69, 24.55], [0.33, 4.77, 24.99], [5.41, 4.98, 24.93], [5.67, 9.22, 25.49], [5.91, 1.58, 25.31], [1.77, 0.5, 25.39], [3.01, 6.65, 25.51], [6.8, 5.3, 25.78], [6.72, 6.91, 25.79], [7.31, 2.11, 25.96], [4.67, 1.96, 26.29], [3.89, 4.02, 26.34], [7.62, 8.78, 26.52], [2.1, 2.92, 26.68], [2.8, 6.92, 27.11], [6.58, 4.56, 27.2], [3.01, 0.78, 27.18], [1.16, 6.95, 27.49], [3.44, 8.32, 27.55], [0.3, 3.1, 27.76], [3.45, 5.57, 27.75], [0.84, 0.87, 27.93], [3.18, 17.66, 6.51], [0.77, 12.89, 6.67], [3.79, 15.65, 6.88], [0.32, 10.18, 7.22], [2.75, 11.13, 7.37], [1.15, 17.64, 7.36], [5.07, 13.97, 7.29], [1.2, 11.53, 7.43], [1.99, 15.52, 7.81], [4.12, 9.76, 8.05], [0.27, 14.25, 8.18], [7.19, 16.41, 8.11], [4.54, 16.45, 8.66], [5.15, 11.6, 8.7], [4.99, 13.21, 8.7], [0.88, 12.03, 9.03], [2.24, 18.02, 9.14], [6.04, 16.93, 9.14], [5.85, 18.53, 9.23], [6.38, 13.6, 9.55], [3.7, 13.69, 9.6], [2.91, 15.75, 10.05], [6.88, 11.14, 10.01], [1.13, 14.6, 10.24], [1.88, 18.57, 10.64], [6.2, 16.35, 10.65], [2.11, 12.62, 10.74], [0.49, 9.51, 10.86], [2.95, 10.58, 10.85], [7.13, 14.49, 11.4], [2.51, 17.37, 11.54], [0.19, 12.45, 11.69], [5.97, 10.64, 11.93], [3.46, 15.05, 12.11], [6.61, 17.88, 12.21], [3.23, 12.49, 12.72], [5.66, 13.59, 12.76], [4.03, 10.44, 12.79], [-0.09, 16.08, 12.85], [4.08, 13.84, 13.0], [4.82, 17.81, 13.35], [7.0, 11.97, 13.53], [3.06, 16.65, 13.59], [2.4, 9.41, 13.86], [7.49, 9.49, 14.07], [0.1, 13.89, 14.31], [-0.04, 15.51, 14.37], [3.74, 14.34, 14.53], [5.15, 11.09, 14.56], [1.14, 9.93, 14.72], [1.0, 11.55, 14.78], [1.4, 15.95, 15.02], [6.49, 16.03, 15.23], [5.67, 18.09, 15.49], [1.89, 13.47, 15.56], [3.91, 16.94, 15.73], [4.81, 11.59, 16.09], [1.19, 9.35, 16.24], [4.86, 15.0, 16.3], [3.24, 11.85, 16.32], [5.66, 12.95, 16.36], [2.12, 16.86, 16.88], [5.43, 10.39, 16.98], [2.93, 14.8, 17.16], [0.93, 13.0, 17.4], [6.22, 17.41, 17.58], [1.74, 10.93, 17.67], [5.99, 14.85, 18.19], [0.63, 15.95, 18.23], [6.79, 12.8, 18.25], [2.67, 18.45, 18.32], [6.85, 16.2, 18.47], [-0.04, 10.86, 18.82], [1.97, 14.33, 18.99], [5.99, 9.7, 19.06], [5.16, 11.77, 19.32], [2.46, 11.85, 19.53], [2.87, 16.25, 19.77], [2.72, 17.87, 19.83], [6.51, 16.71, 19.99], [0.12, 13.45, 20.03], [3.9, 12.29, 20.19], [3.76, 13.91, 20.24], [4.16, 18.31, 20.49], [1.46, 18.39, 20.69], [0.81, 11.14, 20.96], [4.65, 15.83, 21.03], [6.84, 9.99, 21.2], [-0.22, 13.96, 21.55], [3.96, 11.71, 21.7], [-0.17, 17.36, 21.77], [6.0, 14.21, 21.79], [0.63, 15.31, 21.83], [5.05, 9.91, 22.35], [0.4, 12.75, 22.44], [5.68, 17.13, 22.63], [3.67, 15.32, 22.87], [1.32, 10.41, 23.09], [4.53, 13.3, 23.17], [0.94, 17.19, 23.72], [3.38, 18.31, 23.71], [1.72, 15.1, 23.74], [5.45, 11.4, 23.93], [1.81, 18.54, 23.9], [2.72, 13.12, 24.31], [4.74, 16.7, 24.58], [0.91, 12.01, 24.57], [0.11, 14.07, 24.89], [5.23, 14.22, 25.05], [6.2, 0.0, 25.06], [5.55, 10.84, 25.46], [1.65, 9.68, 25.53], [2.87, 15.61, 25.5], [6.66, 14.57, 25.82], [6.58, 16.2, 25.84], [7.06, 11.22, 25.95], [4.39, 11.43, 26.44], [3.5, 13.5, 26.37], [-0.28, 18.04, 26.43], [1.75, 12.3, 26.74], [2.81, 16.38, 26.95], [6.62, 13.86, 27.25], [2.67, 10.33, 27.49], [1.4, 17.06, 27.25], [3.87, 17.59, 26.7], [-0.07, 12.09, 27.8], [3.24, 15.11, 27.88], [0.62, 10.02, 28.03], [0.83, 11.56, 39.55], [0.87, 8.74, 39.55], [2.8, 10.15, 39.57], [2.83, 8.56, 37.64], [2.77, 11.75, 37.64], [0.8, 13.26, 37.8], [0.83, 11.72, 35.74], [0.88, 8.59, 35.74], [2.8, 10.15, 35.74], [2.85, 8.64, 33.77], [2.77, 11.68, 33.83], [0.8, 13.22, 33.76], [0.89, 11.4, 31.94], [0.89, 8.49, 31.85], [2.81, 9.97, 31.47], [2.76, 8.0, 30.03], [2.79, 12.04, 30.05], [0.87, 13.4, 30.34], [0.95, 5.36, 39.55], [0.98, 2.53, 39.55], [2.91, 3.94, 39.57], [2.95, 2.35, 37.64], [2.88, 5.54, 37.64], [0.91, 7.05, 37.8], [0.94, 5.51, 35.74], [0.99, 2.38, 35.74], [2.92, 3.95, 35.74], [2.93, 2.41, 33.84], [2.88, 5.5, 33.8], [0.93, 7.05, 33.8], [0.96, 5.48, 31.84], [1.01, 2.35, 31.91], [2.85, 3.91, 31.83], [2.91, 2.26, 29.94], [2.76, 5.18, 29.8], [0.88, 6.68, 29.21], [0.72, 17.77, 39.55], [0.76, 14.94, 39.55], [2.69, 16.36, 39.57], [2.72, 14.77, 37.64], [2.66, 17.95, 37.64], [1.02, 0.84, 37.8], [0.72, 17.93, 35.74], [0.77, 14.8, 35.74], [2.69, 16.36, 35.74], [2.73, 14.77, 33.85], [2.63, 17.94, 33.83], [1.02, 0.85, 33.83], [0.69, 18.0, 31.87], [0.8, 15.05, 31.98], [2.7, 16.5, 31.84], [2.65, 15.01, 29.94], [2.67, 18.12, 30.01], [0.97, 0.73, 29.6], [4.73, 11.56, 39.55], [4.77, 8.74, 39.55], [6.7, 10.15, 39.57], [6.73, 8.56, 37.64], [6.67, 11.75, 37.64], [4.7, 13.26, 37.8], [4.73, 11.72, 35.74], [4.78, 8.59, 35.74], [6.7, 10.15, 35.74], [6.73, 8.62, 33.77], [6.67, 11.66, 33.79], [4.7, 13.21, 33.76], [4.68, 11.43, 31.94], [4.79, 8.52, 31.83], [6.72, 9.96, 31.54], [6.82, 7.93, 29.98], [6.66, 12.19, 30.37], [4.66, 13.43, 30.17], [4.84, 5.36, 39.55], [4.88, 2.53, 39.55], [6.81, 3.94, 39.57], [6.84, 2.35, 37.64], [6.78, 5.54, 37.64], [4.81, 7.05, 37.8], [4.84, 5.51, 35.74], [4.89, 2.38, 35.74], [6.81, 3.95, 35.74], [6.85, 2.4, 33.83], [6.8, 5.51, 33.8], [4.81, 7.05, 33.81], [4.84, 5.3, 31.9], [4.85, 2.42, 31.94], [6.88, 3.91, 31.87], [6.86, 2.2, 30.1], [6.87, 5.15, 29.82], [4.82, 6.77, 30.09], [4.62, 17.77, 39.55], [4.66, 14.94, 39.55], [6.59, 16.36, 39.57], [6.62, 14.77, 37.64], [6.56, 17.95, 37.64], [4.92, 0.84, 37.8], [4.62, 17.93, 35.74], [4.66, 14.8, 35.74], [6.59, 16.36, 35.74], [6.62, 14.79, 33.81], [6.56, 17.94, 33.84], [4.91, 0.87, 33.85], [4.61, 17.98, 31.96], [4.63, 14.99, 31.95], [6.58, 16.46, 31.85], [6.61, 14.95, 30.01], [6.47, 17.99, 29.96], [4.9, 0.89, 29.97]], "relaxed_positions_A": [[3.35, 8.35, 6.51], [0.93, 3.57, 6.67], [3.95, 6.33, 6.88], [0.49, 0.86, 7.22], [2.92, 1.81, 7.37], [1.32, 8.33, 7.36], [5.24, 4.66, 7.29], [1.37, 2.22, 7.43], [2.16, 6.2, 7.81], [4.29, 0.45, 8.05], [0.43, 4.94, 8.18], [7.36, 7.1, 8.11], [4.71, 7.14, 8.66], [5.32, 2.29, 8.7], [5.16, 3.9, 8.7], [1.05, 2.71, 9.03], [2.41, 8.71, 9.14], [6.2, 7.62, 9.14], [6.01, 9.22, 9.23], [6.54, 4.28, 9.55], [3.87, 4.37, 9.6], [3.08, 6.43, 10.05], [7.05, 1.83, 10.01], [1.3, 5.29, 10.24], [2.05, 9.25, 10.64], [6.37, 7.04, 10.65], [2.28, 3.3, 10.74], [0.66, 0.2, 10.86], [3.12, 1.27, 10.85], [7.3, 5.18, 11.4], [2.68, 8.06, 11.54], [0.36, 3.14, 11.69], [6.13, 1.33, 11.93], [3.63, 5.74, 12.11], [6.78, 8.57, 12.21], [3.4, 3.17, 12.72], [5.83, 4.28, 12.76], [4.2, 1.12, 12.79], [0.07, 6.77, 12.85], [4.25, 4.53, 13.0], [4.99, 8.49, 13.35], [7.17, 2.66, 13.53], [3.22, 7.34, 13.59], [2.57, 0.09, 13.86], [7.66, 0.18, 14.07], [0.27, 4.58, 14.31], [0.13, 6.19, 14.37], [3.91, 5.03, 14.53], [5.32, 1.78, 14.56], [1.31, 0.62, 14.72], [1.16, 2.23, 14.78], [1.57, 6.63, 15.02], [6.66, 6.72, 15.23], [5.84, 8.78, 15.49], [2.06, 4.15, 15.56], [4.08, 7.63, 15.73], [4.98, 2.28, 16.09], [1.36, 0.04, 16.24], [5.03, 5.69, 16.3], [3.4, 2.53, 16.32], [5.83, 3.64, 16.36], [2.29, 7.55, 16.88], [5.6, 1.07, 16.98], [3.1, 5.48, 17.16], [1.1, 3.69, 17.4], [6.39, 8.1, 17.58], [1.91, 1.62, 17.67], [6.16, 5.54, 18.19], [0.8, 6.64, 18.23], [6.96, 3.49, 18.25], [2.84, 9.14, 18.32], [7.01, 6.89, 18.47], [0.12, 1.54, 18.82], [2.14, 5.02, 18.99], [6.16, 0.39, 19.06], [5.33, 2.46, 19.32], [2.63, 2.54, 19.53], [3.04, 6.94, 19.77], [2.89, 8.56, 19.83], [6.68, 7.4, 19.99], [0.29, 4.14, 20.03], [4.07, 2.98, 20.19], [3.93, 4.6, 20.24], [4.33, 9.0, 20.49], [1.63, 9.08, 20.69], [0.97, 1.83, 20.96], [4.82, 6.52, 21.03], [7.01, 0.68, 21.2], [-0.05, 4.64, 21.55], [4.13, 2.4, 21.7], [0.0, 8.05, 21.77], [6.17, 4.9, 21.79], [0.8, 6.0, 21.83], [5.22, 0.6, 22.35], [0.57, 3.44, 22.44], [5.87, 7.85, 22.63], [3.83, 6.06, 22.84], [1.54, 1.13, 22.96], [4.67, 4.01, 23.08], [1.09, 7.9, 23.68], [3.56, 8.97, 23.67], [1.91, 5.85, 23.75], [5.69, 2.23, 23.8], [2.0, 9.23, 23.94], [2.92, 3.91, 24.29], [4.92, 7.34, 24.47], [1.16, 2.72, 24.51], [0.35, 4.79, 24.93], [5.41, 4.97, 24.9], [5.74, 9.24, 25.39], [5.9, 1.59, 25.28], [1.8, 0.53, 25.34], [3.02, 6.59, 25.46], [6.81, 5.3, 25.74], [6.72, 6.92, 25.76], [7.32, 2.12, 25.88], [4.66, 2.01, 26.25], [3.84, 4.07, 26.28], [7.66, 8.79, 26.42], [2.09, 2.94, 26.64], [2.83, 6.95, 27.05], [6.63, 4.54, 27.15], [3.02, 0.82, 27.1], [1.19, 7.01, 27.45], [3.49, 8.37, 27.36], [0.28, 3.05, 27.69], [3.44, 5.58, 27.71], [0.85, 0.83, 27.8], [3.18, 17.66, 6.51], [0.77, 12.89, 6.67], [3.79, 15.65, 6.88], [0.32, 10.18, 7.22], [2.75, 11.13, 7.37], [1.15, 17.64, 7.36], [5.07, 13.97, 7.29], [1.2, 11.53, 7.43], [1.99, 15.52, 7.81], [4.12, 9.76, 8.05], [0.27, 14.25, 8.18], [7.19, 16.41, 8.11], [4.54, 16.45, 8.66], [5.15, 11.6, 8.7], [4.99, 13.21, 8.7], [0.88, 12.03, 9.03], [2.24, 18.02, 9.14], [6.04, 16.93, 9.14], [5.85, 18.53, 9.23], [6.38, 13.6, 9.55], [3.7, 13.69, 9.6], [2.91, 15.75, 10.05], [6.88, 11.14, 10.01], [1.13, 14.6, 10.24], [1.88, 18.57, 10.64], [6.2, 16.35, 10.65], [2.11, 12.62, 10.74], [0.49, 9.51, 10.86], [2.95, 10.58, 10.85], [7.13, 14.49, 11.4], [2.51, 17.37, 11.54], [0.19, 12.45, 11.69], [5.97, 10.64, 11.93], [3.46, 15.05, 12.11], [6.61, 17.88, 12.21], [3.23, 12.49, 12.72], [5.66, 13.59, 12.76], [4.03, 10.44, 12.79], [-0.09, 16.08, 12.85], [4.08, 13.84, 13.0], [4.82, 17.81, 13.35], [7.0, 11.97, 13.53], [3.06, 16.65, 13.59], [2.4, 9.41, 13.86], [7.49, 9.49, 14.07], [0.1, 13.89, 14.31], [-0.04, 15.51, 14.37], [3.74, 14.34, 14.53], [5.15, 11.09, 14.56], [1.14, 9.93, 14.72], [1.0, 11.55, 14.78], [1.4, 15.95, 15.02], [6.49, 16.03, 15.23], [5.67, 18.09, 15.49], [1.89, 13.47, 15.56], [3.91, 16.94, 15.73], [4.81, 11.59, 16.09], [1.19, 9.35, 16.24], [4.86, 15.0, 16.3], [3.24, 11.85, 16.32], [5.66, 12.95, 16.36], [2.12, 16.86, 16.88], [5.43, 10.39, 16.98], [2.93, 14.8, 17.16], [0.93, 13.0, 17.4], [6.22, 17.41, 17.58], [1.74, 10.93, 17.67], [5.99, 14.85, 18.19], [0.63, 15.95, 18.23], [6.79, 12.8, 18.25], [2.67, 18.45, 18.32], [6.85, 16.2, 18.47], [-0.04, 10.86, 18.82], [1.97, 14.33, 18.99], [5.99, 9.7, 19.06], [5.16, 11.77, 19.32], [2.46, 11.85, 19.53], [2.87, 16.25, 19.77], [2.72, 17.87, 19.83], [6.51, 16.71, 19.99], [0.12, 13.45, 20.03], [3.9, 12.29, 20.19], [3.76, 13.91, 20.24], [4.16, 18.31, 20.49], [1.46, 18.39, 20.69], [0.81, 11.14, 20.96], [4.65, 15.83, 21.03], [6.84, 9.99, 21.2], [-0.22, 13.96, 21.55], [3.96, 11.71, 21.7], [-0.17, 17.36, 21.77], [6.0, 14.21, 21.79], [0.63, 15.31, 21.83], [5.05, 9.91, 22.35], [0.4, 12.75, 22.44], [5.69, 17.14, 22.62], [3.69, 15.33, 22.85], [1.34, 10.43, 23.06], [4.53, 13.3, 23.14], [0.95, 17.21, 23.7], [3.4, 18.29, 23.66], [1.75, 15.11, 23.71], [5.43, 11.42, 23.88], [1.83, 18.56, 23.86], [2.72, 13.16, 24.28], [4.74, 16.7, 24.54], [0.93, 12.04, 24.53], [0.14, 14.1, 24.82], [5.24, 14.18, 25.02], [6.17, 0.01, 25.04], [5.57, 10.86, 25.4], [1.67, 9.7, 25.48], [2.91, 15.62, 25.43], [6.68, 14.57, 25.76], [6.56, 16.2, 25.76], [7.08, 11.27, 25.89], [4.4, 11.43, 26.38], [3.5, 13.51, 26.31], [-0.23, 18.02, 26.29], [1.78, 12.29, 26.67], [2.79, 16.39, 26.9], [6.71, 13.86, 27.2], [2.68, 10.32, 27.39], [1.33, 16.97, 27.16], [3.81, 17.64, 26.67], [-0.02, 12.09, 27.75], [3.26, 15.11, 27.81], [0.64, 10.03, 27.92], [0.83, 11.57, 39.55], [0.87, 8.74, 39.55], [2.8, 10.15, 39.57], [2.83, 8.56, 37.64], [2.77, 11.75, 37.64], [0.79, 13.26, 37.8], [0.82, 11.72, 35.74], [0.87, 8.59, 35.74], [2.8, 10.15, 35.75], [2.85, 8.63, 33.77], [2.77, 11.67, 33.82], [0.79, 13.23, 33.76], [0.88, 11.47, 31.94], [0.85, 8.56, 31.9], [2.8, 9.98, 31.52], [2.73, 7.88, 30.19], [2.78, 12.05, 30.05], [0.87, 13.42, 30.31], [0.94, 5.36, 39.55], [0.98, 2.53, 39.55], [2.91, 3.94, 39.57], [2.94, 2.35, 37.64], [2.88, 5.54, 37.64], [0.9, 7.05, 37.8], [0.94, 5.51, 35.74], [0.99, 2.38, 35.74], [2.91, 3.95, 35.75], [2.94, 2.42, 33.83], [2.88, 5.52, 33.79], [0.91, 7.06, 33.8], [0.96, 5.49, 31.83], [1.01, 2.35, 31.92], [2.84, 3.92, 31.85], [2.87, 2.24, 29.94], [2.75, 5.14, 29.8], [0.89, 6.71, 29.16], [0.72, 17.77, 39.55], [0.75, 14.94, 39.55], [2.68, 16.36, 39.57], [2.72, 14.77, 37.64], [2.65, 17.96, 37.64], [1.02, 0.84, 37.8], [0.71, 17.93, 35.74], [0.76, 14.8, 35.74], [2.69, 16.36, 35.75], [2.73, 14.79, 33.83], [2.63, 17.91, 33.82], [1.02, 0.85, 33.83], [0.69, 18.0, 31.87], [0.79, 15.05, 31.97], [2.7, 16.49, 31.82], [2.65, 15.01, 29.9], [2.65, 18.15, 29.99], [0.96, 0.71, 29.47], [4.73, 11.57, 39.55], [4.76, 8.74, 39.55], [6.69, 10.15, 39.57], [6.73, 8.56, 37.64], [6.66, 11.75, 37.64], [4.69, 13.26, 37.8], [4.72, 11.72, 35.74], [4.77, 8.59, 35.74], [6.7, 10.15, 35.75], [6.72, 8.63, 33.8], [6.66, 11.65, 33.78], [4.69, 13.22, 33.77], [4.68, 11.48, 31.93], [4.81, 8.54, 31.83], [6.71, 10.02, 31.6], [6.86, 7.96, 30.01], [6.67, 12.2, 30.32], [4.66, 13.42, 30.11], [4.84, 5.36, 39.55], [4.88, 2.53, 39.55], [6.81, 3.94, 39.57], [6.84, 2.35, 37.64], [6.77, 5.54, 37.64], [4.8, 7.05, 37.8], [4.83, 5.51, 35.74], [4.88, 2.38, 35.74], [6.81, 3.95, 35.75], [6.84, 2.42, 33.81], [6.79, 5.52, 33.78], [4.81, 7.05, 33.8], [4.85, 5.29, 31.87], [4.85, 2.41, 31.91], [6.89, 3.91, 31.86], [6.9, 2.16, 30.08], [6.9, 5.18, 29.82], [4.85, 6.79, 30.07], [4.61, 17.77, 39.55], [4.65, 14.94, 39.55], [6.58, 16.36, 39.57], [6.61, 14.77, 37.64], [6.55, 17.96, 37.64], [4.91, 0.84, 37.8], [4.61, 17.93, 35.74], [4.66, 14.8, 35.74], [6.58, 16.36, 35.75], [6.61, 14.79, 33.8], [6.55, 17.94, 33.83], [4.9, 0.87, 33.84], [4.6, 17.98, 31.93], [4.62, 14.96, 31.92], [6.57, 16.45, 31.87], [6.62, 14.97, 29.99], [6.49, 18.01, 29.97], [4.9, 0.9, 29.94]], "largest_force_eV_per_A": 0.071}, "notes_on_the_results": {"warnings": ["Lu₂SiO₅'s bare levels, and so the dipole, are those of its partly filled plane, and may be far from a real surface's. So may the line-up, where the crystals hardly bond."]}, "run_times": ["structure search with the learned potential PET-MAD and D3 (364 atoms): 1,592 s on 16 vCPUs (AMD EPYC).", "r²SCAN+rVV10 potentials and edges of a bulk crystal in our DFT code (32 atoms): 26 s on 16 vCPUs (AMD EPYC).", "HSE06 band edges of a bulk crystal in our DFT code (32 atoms): 62 s on 60 vCPUs (AMD EPYC).", "r²SCAN+rVV10 relaxation of a slab in our DFT code (364 atoms): 6,463 s on 60 vCPUs (Intel Xeon).", "r²SCAN+rVV10 single point of a slab in our DFT code (364 atoms): 2,332 s on 60 vCPUs (AMD EPYC).", "r²SCAN+rVV10 relaxation of a slab in our DFT code (256 atoms): 4,090 s on 16 vCPUs (Intel Xeon).", "r²SCAN+rVV10 single point of a slab in our DFT code (256 atoms): 3,427 s on 16 vCPUs (Intel Xeon).", "r²SCAN+rVV10 relaxation of a slab in our DFT code (108 atoms): 194 s on 16 vCPUs (Intel Xeon).", "r²SCAN+rVV10 single point of a slab in our DFT code (108 atoms): 178 s on 16 vCPUs (Intel Xeon)."]}